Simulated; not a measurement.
{"material": "Fddd BaAu₂P₄(001) on F-43m CdTe(110)", "family": "junctions of semiconductors and insulators", "design": {"substrate": "CdTe", "film": "BaAu2P4", "fit": 1}, "method": "One abrupt interface between two stoichiometric slabs in vacuum, at 0 K, with the film strained to the substrate. Indices are on the axes of each space group's standard setting. Each crystal was relaxed beforehand in r²SCAN+rVV10 in VASP. The learned potential PET-MAD ranked its faces and endings, and with D3 chose the arrangement, and but for magnetic metals and some other magnets set the film's thinning and inner displacements and each slab's far face, which DFT holds as they are. r²SCAN+rVV10 in our DFT code (PAW, 480 eV, dipole correction) relaxed up to 6 Å on each side of the interface, and the same atoms of each slab alone, for up to three pairs of endings. The values are those of the pair with the highest work of separation less the cost of its two cuts, which is the potential's less what the bare slabs gain in DFT. A further search with PET-MAD and D3 then tried BaAu₂P₄(001) with another cut, which needs a doubled cell. Its best pair of endings was relaxed in the same way, with its next if that was within 0.5 J/m², unless the potential put them over 1.5 J/m² behind the first search's best. They're ranked against single points of the first search's leading pair on that build, whose relaxed bare substrate they use where they share it. In that ranking the cuts' costs are from the bare slabs' DFT energies, with the potential's allowance for one face of a slab having relaxed more than the other. Any lead of under 0.4 J/m² then counts as a tie. Band edges are those of the unstrained bulk crystals in HSE06, plus any spin–orbit shift, lined up by the atoms' potentials in each slab's middle, and followed to the interface along any field there. The spin–orbit shifts of CdTe and BaAu₂P₄ are from r²SCAN in VASP.", "check_against_measurements": {"summary": "The valence offsets were compared with published measurements on 103 pairs, whatever face was measured, and the conduction offsets on 40, many of them derived from measured gaps. They were 0.91 and 0.93 eV off (root mean square). Half of the valence offsets were within 0.38 eV, but 19 missed by over 1 eV, and the worst by 3.9 eV. Sorted afterwards, those with a face that is said to be made neutral by a partly filled plane, or with a warning of a field, did no better than predicting no change, and those with a gap of over 6 eV were about 1.2 eV off. The work and the dipole are unchecked. About a fifth of the library was added after this comparison: most of its magnets, ordered alloys and semimetals, every crystal of over 24 atoms, and those with Pr, Nd or a noble gas.", "properties": {"valence offset": {"bar": "missed, with a mean error in a change of 0.92 eV, against a bar of 0.35 and 1.76 for predicting no change", "least_change_taken_as_resolved": "0.95 eV"}, "conduction offset": {"bar": "missed, with a mean error in a change of 0.70 eV, against a bar of 0.35 and 1.42 for predicting no change", "least_change_taken_as_resolved": "0.95 eV"}}}, "known_limit": "Our DFT code often warns that a k-mesh, which is shifted off Γ, lacks the crystal's symmetry. For 107 bulk crystals with that warning, the HSE06 gaps were within 0.1 eV of VASP's. Its effect on the slabs is untested.", "warnings": ["Nothing tests how far the two crystals would react in time, or whether this interface could be grown. Other faces, endings or oxygen contents can give very different values."], "caution": "Some of these results are doubtful; see the notes after them.", "substrate": {"formula": "CdTe", "space_group": "F-43m", "lattice_lengths_A": [6.527, 6.527, 6.527], "face": "(110)", "cells_in_the_ending": 1, "outer_planes_before_relaxing": "CdTe, CdTe at 2.3 Å", "on_the_relaxed_bare_face": "each element's outermost atom lies at a depth of 0.0 Å for Te and 0.8 Å for Cd", "hse06_gap_eV": 1.29, "r2scan_rvv10_gap_without_spin_orbit_coupling_eV": 1.18, "spin_orbit_coupling_included": true, "bare_ionisation_energy_eV": 5.46, "bare_electron_affinity_eV": 4.17}, "film": {"formula": "BaAu2P4", "space_group": "Fddd", "lattice_lengths_A": [6.518, 8.895, 21.862], "face": "(001)", "cells_in_the_ending": 2, "outer_planes_before_relaxing": "Ba, Au₂P₄ at 1.8 Å", "on_the_relaxed_bare_face": "each element's outermost atom lies at a depth of 0.0 Å for Ba, 0.9 Å for P and 1.1 Å for Au", "note": "The lattice lengths are the unstrained crystal's, and the bare levels the strained film's.", "hse06_gap_eV": 0.75, "r2scan_rvv10_gap_without_spin_orbit_coupling_eV": 0.48, "spin_orbit_coupling_included": true, "bare_ionisation_energy_eV": 3.0, "bare_electron_affinity_eV": 2.25}, "fit": "2 cells of BaAu₂P₄(001) on 2 of CdTe(110), with [100] along [001], in 60.2 Å² and 110 atoms; the film is strained by +3.8% and +0.1% in the plane and −1.6% along its normal", "values": {"valence_offset_eV": 0.95, "conduction_offset_eV": 0.42, "work_of_separation_J_per_m2": null, "shortest_distance_across_A": 2.64, "interface_dipole_eV": null, "alignment": "staggered (type II), with the lower conduction edge in CdTe and the higher valence edge in BaAu₂P₄"}, "standard_errors": {"work_of_separation_J_per_m2": null, "valence_offset_eV": 0.51, "conduction_offset_eV": 0.51, "interface_dipole_eV": null, "shortest_distance_across_A": 0.06}, "definitions": {"valence_offset_eV": "The film's valence edge less the substrate's.", "conduction_offset_eV": "The film's conduction edge less the substrate's.", "work_of_separation_J_per_m2": "The energy to part the interface into two relaxed slabs, with the film still strained.", "shortest_distance_across_A": "The shortest distance between an atom of the substrate and one of the film.", "interface_dipole_eV": "How far joining raises the film's levels against the substrate's, from where a common vacuum level puts them.", "standard_errors": "Rough allowances for tied endings, a field in a slab, charge in r²SCAN's bands or a semimetal's gap on the k-mesh. They aren't statistical, and leave out the method's own error."}, "search": ["CdTe ends, before relaxing and in one cell of its face, in CdTe, CdTe at 2.3 Å", "BaAu₂P₄(001) is made neutral by a partly filled outer plane, and ends, before relaxing and in 2 cells of its face, in Ba, Au₂P₄ at 1.8 Å"], "other_endings": null, "bonding": "shortest distance across 2.64 Å (P–Cd, the film's atom first); contacts within 1.17 times their covalent radii and 0.7 Å of both atoms' shortest: P–Cd 1.7 per nm² at 2.64 Å, Au–Cd 1.7 per nm² at 3.16 Å, Ba–Te 5.0 per nm² at 3.55–4.02 Å, Ba–Cd 3.3 per nm² at 3.75–3.91 Å", "structure": {"cell_A": [[0.0, 6.527, 0.0], [-9.23, 0.0, 0.0], [0.0, 0.0, 61.44]], "symbols": "Cd Te Cd Te Cd Te Cd Te Cd Te Cd Te Cd Te Cd Te Cd Te Cd Te Cd Te Cd Te Cd Te Cd Te Cd Te Cd Te Cd Te Cd Te Cd Te Cd Te Ba P P P P Au Au Au Au P P P P Ba Ba P P P P Au Au Au Au P P P P Ba Ba P P P P Au Au Au Au P P P P Ba Ba P P P P Au Au Au Au P P P P Ba Ba P P P P Au Au Au Au P P P P Ba", "substrate_atoms": 40, "positions_from_the_learned_potential_A": [[-2.31, 3.73, 7.58], [-4.62, 5.04, 6.78], [-4.62, 6.46, 9.2], [-2.31, 1.58, 9.33], [-2.31, 3.26, 11.59], [-4.62, 4.9, 11.59], [-4.62, 6.53, 13.9], [-2.31, 1.63, 13.9], [-2.31, 3.26, 16.2], [-4.62, 4.9, 16.2], [-4.62, 0.0, 18.51], [-2.31, 1.63, 18.51], [-2.31, 3.26, 20.82], [-4.62, 4.9, 20.82], [-4.62, 0.0, 23.13], [-2.31, 1.63, 23.13], [-2.28, 3.46, 25.2], [-4.69, 4.93, 25.55], [-4.74, 0.68, 27.31], [-2.11, 1.54, 27.24], [-6.93, 3.73, 7.58], [-0.0, 5.04, 6.78], [-0.0, 6.46, 9.2], [-6.93, 1.58, 9.33], [-6.92, 3.26, 11.59], [0.0, 4.9, 11.59], [-9.23, 6.53, 13.9], [-6.92, 1.63, 13.9], [-6.92, 3.26, 16.2], [-9.23, 4.9, 16.2], [0.0, 0.0, 18.51], [-6.92, 1.63, 18.51], [-6.92, 3.26, 20.82], [0.0, 4.9, 20.82], [0.0, 0.0, 23.13], [-6.92, 1.63, 23.13], [-7.03, 3.23, 25.43], [-9.2, 5.02, 25.57], [-8.8, 6.47, 28.05], [-7.02, 2.02, 27.97], [-0.21, 3.1, 54.66], [-8.42, 5.98, 53.67], [-1.23, 0.23, 53.66], [-3.77, 2.83, 53.79], [-5.88, 3.38, 53.78], [-6.98, 1.31, 53.55], [-2.67, 4.9, 53.54], [-4.82, 6.37, 52.06], [-0.2, 3.11, 51.57], [-8.11, 5.08, 51.66], [-1.53, 1.15, 51.66], [-3.6, 1.86, 51.81], [-6.04, 4.36, 51.8], [-6.98, 1.43, 50.04], [-2.64, 4.79, 50.04], [-1.47, 1.85, 48.38], [-8.16, 4.38, 48.38], [-6.09, 5.11, 48.38], [-3.55, 1.12, 48.38], [-4.82, 3.12, 48.22], [-0.2, 6.38, 48.22], [-7.13, 1.49, 46.53], [-2.51, 4.75, 46.53], [-1.24, 2.75, 46.36], [-8.4, 3.48, 46.36], [-5.86, 6.02, 46.36], [-3.78, 0.22, 46.36], [-4.82, 3.12, 44.68], [-0.2, 6.38, 44.68], [-8.39, 2.75, 43.0], [-1.24, 3.48, 43.0], [-3.78, 6.02, 43.0], [-5.86, 0.22, 43.0], [-7.13, 4.75, 42.84], [-2.51, 1.48, 42.84], [-4.82, 3.12, 41.15], [-0.2, 6.38, 41.15], [-8.16, 1.85, 40.99], [-1.47, 4.38, 40.99], [-3.55, 5.11, 40.99], [-6.09, 1.12, 40.99], [-7.12, 4.75, 39.31], [-2.51, 1.48, 39.31], [-1.47, 5.11, 37.62], [-8.16, 1.12, 37.62], [-6.09, 1.85, 37.62], [-3.55, 4.38, 37.62], [-4.82, 6.38, 37.46], [-0.2, 3.12, 37.46], [-7.13, 4.75, 35.77], [-2.51, 1.49, 35.77], [-1.24, 6.02, 35.61], [-8.4, 0.22, 35.61], [-5.86, 2.75, 35.61], [-3.78, 3.48, 35.61], [-4.91, 6.4, 33.89], [-0.08, 3.08, 33.92], [-8.31, 6.03, 32.16], [-1.16, 0.17, 32.4], [-3.82, 2.81, 32.36], [-5.89, 3.54, 32.16], [-7.11, 1.53, 31.87], [-2.48, 4.75, 32.3], [-4.96, 0.08, 30.34], [-0.07, 2.96, 30.4], [-8.17, 4.99, 30.2], [-1.45, 1.06, 30.42], [-3.5, 1.89, 30.38], [-6.02, 4.54, 30.18], [-2.65, 4.57, 28.89]], "relaxed_positions_A": [[-2.31, 3.73, 7.58], [-4.62, 5.04, 6.78], [-4.62, 6.46, 9.2], [-2.31, 1.58, 9.33], [-2.31, 3.26, 11.59], [-4.62, 4.9, 11.59], [-4.62, 6.53, 13.9], [-2.31, 1.63, 13.9], [-2.31, 3.26, 16.2], [-4.62, 4.9, 16.2], [-4.62, 0.0, 18.51], [-2.31, 1.63, 18.51], [-2.31, 3.26, 20.82], [-4.62, 4.9, 20.82], [-4.62, 0.0, 23.13], [-2.31, 1.63, 23.13], [-2.3, 3.47, 25.22], [-4.71, 4.94, 25.53], [-4.69, 0.71, 27.3], [-2.05, 1.53, 27.23], [-6.93, 3.73, 7.58], [-0.0, 5.04, 6.78], [-0.0, 6.46, 9.2], [-6.93, 1.58, 9.33], [-6.92, 3.26, 11.59], [0.0, 4.9, 11.59], [-9.23, 6.53, 13.9], [-6.92, 1.63, 13.9], [-6.92, 3.26, 16.2], [-9.23, 4.9, 16.2], [0.0, 0.0, 18.51], [-6.92, 1.63, 18.51], [-6.92, 3.26, 20.82], [0.0, 4.9, 20.82], [0.0, 0.0, 23.13], [-6.92, 1.63, 23.13], [-7.05, 3.22, 25.44], [-9.2, 5.02, 25.55], [-8.76, 6.43, 28.09], [-6.99, 2.01, 27.96], [-0.2, 3.08, 54.71], [-8.41, 5.96, 53.72], [-1.22, 0.2, 53.71], [-3.76, 2.8, 53.84], [-5.87, 3.35, 53.84], [-6.97, 1.28, 53.6], [-2.66, 4.87, 53.59], [-4.81, 6.34, 52.11], [-0.2, 3.08, 51.62], [-8.1, 5.05, 51.71], [-1.52, 1.12, 51.71], [-3.59, 1.83, 51.86], [-6.03, 4.33, 51.86], [-6.97, 1.4, 50.1], [-2.63, 4.76, 50.1], [-1.46, 1.82, 48.43], [-8.16, 4.36, 48.43], [-6.08, 5.09, 48.43], [-3.54, 1.09, 48.43], [-4.81, 3.09, 48.27], [-0.19, 6.35, 48.27], [-7.12, 1.46, 46.58], [-2.5, 4.72, 46.58], [-1.23, 2.72, 46.42], [-8.39, 3.45, 46.42], [-5.85, 5.99, 46.42], [-3.77, 0.19, 46.42], [-4.81, 3.09, 44.74], [-0.19, 6.35, 44.74], [-8.39, 2.72, 43.05], [-1.23, 3.45, 43.05], [-3.77, 5.99, 43.05], [-5.85, 0.19, 43.05], [-7.12, 4.72, 42.89], [-2.5, 1.46, 42.89], [-4.81, 3.09, 41.2], [-0.19, 6.35, 41.2], [-8.16, 1.82, 41.04], [-1.46, 4.36, 41.04], [-3.54, 5.09, 41.04], [-6.08, 1.09, 41.04], [-7.12, 4.72, 39.36], [-2.5, 1.46, 39.36], [-1.46, 5.09, 37.67], [-8.16, 1.09, 37.67], [-6.08, 1.82, 37.67], [-3.54, 4.36, 37.67], [-4.81, 6.35, 37.51], [-0.19, 3.09, 37.51], [-7.12, 4.72, 35.82], [-2.5, 1.46, 35.82], [-1.23, 5.99, 35.66], [-8.39, 0.19, 35.66], [-5.85, 2.72, 35.66], [-3.77, 3.45, 35.66], [-4.94, 6.4, 33.95], [-0.08, 3.05, 33.96], [-8.34, 6.02, 32.19], [-1.19, 0.19, 32.44], [-3.8, 2.76, 32.39], [-5.87, 3.53, 32.22], [-7.11, 1.52, 31.93], [-2.49, 4.73, 32.34], [-4.94, 0.07, 30.38], [-0.08, 2.94, 30.41], [-8.17, 4.99, 30.22], [-1.45, 1.03, 30.43], [-3.49, 1.91, 30.38], [-6.01, 4.53, 30.22], [-2.63, 4.58, 28.95]], "largest_force_eV_per_A": 0.031}, "notes_on_the_results": {"warnings": ["BaAu₂P₄'s bare levels, and so the dipole, are those of its partly filled plane, and may be far from a real surface's. So may the line-up, where the crystals hardly bond.", "In r²SCAN's narrower gaps the two crystals' bands overlap, so charge that passes between them may make the offsets too small.", "Another arrangement ties with the reported one, so its values could have come first.", "The comparison with measurements was made on an earlier build than this pair's runs, and wasn't repeated on theirs."], "why_null": "Values of work_of_separation_J_per_m2, interface_dipole_eV and other_endings that aren't known to be sound are left out."}, "run_times": ["structure search with the learned potential PET-MAD and D3 (110 atoms): 167 s on 16 vCPUs (AMD EPYC).", "r²SCAN+rVV10 potentials and edges of a bulk crystal in our DFT code, 2 runs (2 to 14 atoms): 4 to 11 s each on 16 vCPUs (AMD EPYC).", "HSE06 band edges of a bulk crystal in our DFT code, 2 runs (2 to 14 atoms): 9 to 13 s each on 16 vCPUs (AMD EPYC).", "r²SCAN+rVV10 relaxation of a slab in our DFT code, 3 runs (40 to 110 atoms): 33 to 451 s each on 16 vCPUs (AMD EPYC).", "r²SCAN+rVV10 single point of a slab in our DFT code, 3 runs (40 to 110 atoms): 33 to 120 s each on 16 vCPUs (AMD EPYC).", "structure search with the learned potential PET-MAD and D3 (110 atoms): 205 s on 16 vCPUs (Intel Xeon).", "r²SCAN+rVV10 single point of a slab in our DFT code, 5 runs (40 to 110 atoms): 45 to 167 s each on 8 vCPUs (AMD EPYC, Intel Xeon).", "potentials and band edges of a bulk crystal in our DFT code, in r²SCAN+rVV10, 2 runs (2 to 14 atoms): 5 to 6 s each on 16 vCPUs (AMD EPYC).", "r²SCAN+rVV10 relaxation of a slab in our DFT code, 2 runs (70 to 110 atoms): 56 to 176 s each on 16 vCPUs (AMD EPYC).", "energies of bare slabs, with their faces cut and relaxed, in the learned potential PET-MAD with D3 (70 atoms): 44 s on 4 vCPUs (AMD EPYC).", "HSE06 band edges of CdTe, at listed points and over the zone, in our DFT code (2 atoms): 10 s on 16 vCPUs (AMD EPYC).", "HSE06 band edges of BaAu₂P₄, at listed points and over the zone, in our DFT code (14 atoms): 24 s on 16 vCPUs (Intel Xeon)."]}